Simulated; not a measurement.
{"formula": "BaSi2S5", "space_group": "Fd-3m", "property": "phonon spectrum", "method": {"name": "harmonic phonons by finite displacements in r²SCAN+rVV10", "program": "Our DFT code for the forces and phonopy 4.13 for the interpolation, with our own scripts for the force constants and sums", "known_error": "In our tests of r²SCAN, 11 of 136 crystals with a measured structure had an imaginary mode, and in 7 crystals whose lowest mode was at 20i to 73i cm⁻¹, VASP's lay within 9 cm⁻¹ of it."}, "notes": ["The force constants are from frozen waves at 2 distinct wavevectors, on a superlattice that is at least 14 Å across.", "The LO–TO splitting is from Born charges and ε∞ found by perturbation theory in our DFT code with r²SCAN.", "The zone's boundary is listed only where a wave doubles the cell.", "The dispersion's lines are in the reciprocal axes of the conventional cell, and run from Γ up to the wave that doubles the primitive cell. A point with * is interpolated, which is least sure for the lowest branches, and can make a real mode imaginary. At ζ = 0 the longitudinal modes have their shift for that direction. Only the lowest and the highest modes are listed, and … stands for the rest.", "A negative frequency is an imaginary one.", "The remaining notes are on the crystal's structure and ground state.", "The gap in r²SCAN+rVV10 is typically 20 to 30% too narrow, by our tests."], "caution": "Some of these results are doubtful; see the notes after them.", "values": {"has_imaginary_modes": true, "most_imaginary_frequency_cm-1": -29, "most_imaginary_at": "Γ", "highest_frequency_cm-1": 617, "optical_frequencies_at_gamma_cm-1": [-29, -29, -29, 40, 40, 67, 67, 67, 74, 74, 74, 76, 76, 76, 78, 78, 78, 90, 90, 90, 113, 127, 127, 127, 133, 133, 133, 147, 147, 152, 152, 171, 171, 171, 174, 174, 174, 184, 184, 192, 192, 205, 205, 205, 206, 206, 206, 212, 212, 212, 215, 215, 215, 242, 242, 242, 247, 247, 247, 278, 287, 375, 376, 389, 389, 389, 394, 394, 394, 465, 465, 465, 467, 467, 467, 533, 533, 533, 536, 536, 539, 539, 539, 557, 557, 571, 571, 571, 581, 581, 581, 613, 617], "frequencies_at_zone_boundary_cm-1": {"X": [23, 23, 24, 24, 37, 37, 48, 48, 56, 56, 71, 71, 75, 75, 75, 75, 85, 85, 86, 86, 91, 91, 93, 93, 135, 135, 137, 137, 138, 138, 149, 149, 150, 150, 169, 169, 173, 173, 174, 174, 180, 180, 195, 195, 197, 197, 199, 199, 205, 205, 217, 217, 217, 217, 221, 221, 244, 244, 244, 244, 248, 248, 273, 273, 375, 375, 390, 390, 392, 392, 393, 393, 464, 464, 466, 466, 467, 467, 524, 524, 535, 535, 544, 544, 544, 544, 555, 555, 575, 575, 578, 578, 599, 599, 606, 606]}, "dispersion_cm-1": {"(ζ, 0, 0)": {"ζ = 0": [-29, -29, -29, 0, 0, 0, 40, 40, 67, 67, 74, 74, 74, 76, 76, 76, 77, 78, 78, 89, 90, 90, 90, 113, 127, 127, 127, 133, 133, 133, 147, 147, 152, 152, "…", 571, 571, 581, 581, 581, 597, 613, 617], "ζ = 1/2*": [-19, -12, -12, 22, 22, 36, 40, 50, 58, 58, 71, 71, 74, 74, 75, 76, 79, 84, 87, 87, 89, 89, "…", 580, 580, 587, 599, 610, 613], "ζ = 1": [23, 23, 24, 24, 37, 37, 48, 48, 56, 56, 71, 71, 75, 75, 75, 75, 85, 85, 86, 86, 91, 91, 93, 93, 135, 135, 137, 137, 138, 138, "…", 555, 555, 575, 575, 578, 578, 599, 599, 606, 606]}, "(ζ, ζ, 0)": {"ζ = 0": [-29, -29, -29, 0, 0, 0, 40, 40, 67, 67, 74, 74, 74, 76, 76, 76, 77, 78, 78, 89, 90, 90, 90, 113, 127, 127, 127, 133, 133, 133, 147, 147, 152, 152, "…", 571, 571, 581, 581, 581, 597, 613, 617], "ζ = 1/2*": [-22, 16, 25, 29, 36, 39, 42, 56, 58, 59, 60, 63, 64, 70, 76, "…", 578, 591, 599, 608, 611], "ζ = 1": [23, 23, 24, 24, 37, 37, 48, 48, 56, 56, 71, 71, 75, 75, 75, 75, 85, 85, 86, 86, 91, 91, 93, 93, 135, 135, 137, 137, 138, 138, "…", 555, 555, 575, 575, 578, 578, 599, 599, 606, 606]}, "(ζ, ζ, ζ)": {"ζ = 0": [-29, -29, -29, 0, 0, 0, 40, 40, 67, 67, 74, 74, 74, 76, 76, 76, 77, 78, 78, 89, 90, 90, 90, 113, 127, 127, 127, 133, 133, 133, 147, 147, 152, 152, "…", 571, 571, 581, 581, 581, 597, 613, 617], "ζ = 1/4*": [-28, -13, -13, 23, 23, 38, 38, 39, 63, 63, 67, 67, 67, 72, 72, 77, 81, 87, 87, 88, 89, 90, 90, "…", 580, 580, 585, 597, 611, 614], "ζ = 1/2*": [-27, 27, 27, 27, 27, 42, 42, 56, 56, 56, 61, 61, 71, 71, 75, 75, 78, 85, 87, 90, 90, 92, 92, "…", 577, 577, 594, 594, 611, 611]}}, "density_of_states": {"bin_width_cm-1": 40, "percent_of_modes": [5, 11, 8, 10, 12, 11, 8, 0, 0, 8, 0, 6, 0, 10, 6, 2], "percent_imaginary": 1.3}, "mean_frequency_cm-1": null, "zero_point_energy_meV_per_atom": null, "vibrational_entropy_J_per_K_mol_atoms": null, "isochoric_heat_capacity_J_per_K_mol_atoms": null}, "structure": {"origin_choice": 2, "cell": {"a": 14.706}, "sites": [["Ba", "16c", 0, 0, 0], ["Si", "32e", 0.2928, 0.2928, 0.2928], ["S", "32e", 0.2117, 0.2117, 0.2117], ["S", "48f", 0.4548, 0.125, 0.125]], "relaxed_in": "r²SCAN+rVV10", "starting_structure": "a guess, made by putting other elements into another crystal's structure, and relaxing or resizing it with learned potentials"}, "ground_state": {"method": "r²SCAN+rVV10", "program": "our DFT code", "energy_above_hull_meV_per_atom": 0, "magnetic_order": "none"}, "notes_on_the_results": {"notes": ["There are imaginary modes at 1 of the 2 wavevectors that were calculated. The lowest calculated mode is 29i cm⁻¹ at Γ. It has 74% of its kinetic energy on Ba and 22% on S. Ba moves furthest. So the crystal would distort at 0 K, unless zero-point motion prevents it. Heat can make such a structure stable, which harmonic phonons can't show.", "The optical frequencies at Γ are without the shift of the longitudinal modes, which takes none above the highest.", "The sums over the modes don't count as values, since they need every mode to be real. With every imaginary mode, which is 1.3% of all, taken as a real one of the same size, the sums over the zone give a mean frequency of 263 cm⁻¹, a zero-point energy of 48.9 meV per atom, and at 298 K an entropy of 29.0 and a heat capacity of 21.1 J/(K·mol of atoms). The lowest gap in the spectrum runs from 113 to 127 cm⁻¹."]}, "run_times": {"this_property": ["Our DFT code, r²SCAN+rVV10 single point (32 atoms, 32 k-points): 25 s on 4 vCPUs (AMD EPYC).", "Our DFT code, r²SCAN+rVV10 single point, 16 runs: from 16 s (32 atoms, 32 k-points) to 38 s (64 atoms, 16 k-points) on 16 vCPUs (AMD EPYC), summing to 6.8 min.", "Our DFT code, r²SCAN DFPT permittivity and Born charges with their ground state (32 atoms, 16 k-points, further k-points of its own for the field's response): 19 s on 16 vCPUs (AMD EPYC).", "phonopy, phonon spectrum and thermal properties from given force constants (32 atoms): 6 s on 4 vCPUs (AMD EPYC).", "phonopy, phonon density of states from given force constants (32 atoms): 3 s on 4 vCPUs (AMD EPYC).", "phonopy, phonon dispersion from given force constants (32 atoms): 2 s on 4 vCPUs (AMD EPYC).", "Together these used 2.0 vCPU-hours."]}}